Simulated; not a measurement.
{"material": "P4/nmm LaOCl(001) on Fm-3m Li₂S(111)", "family": "junctions of semiconductors and insulators", "design": {"substrate": "Li2S", "film": "LaOCl", "fit": 1}, "method": "One abrupt interface between two stoichiometric slabs in vacuum, at 0 K, with the film strained to the substrate. Indices are on the axes of each space group's standard setting. Each crystal was relaxed beforehand in r²SCAN+rVV10 in VASP. The learned potential PET-MAD ranked its faces and endings, and with D3 chose the arrangement, and but for magnetic metals and some other magnets set the film's thinning and inner displacements and each slab's far face, which DFT holds as they are. r²SCAN+rVV10 in our DFT code (PAW, 480 eV, dipole correction) relaxed up to 6 Å on each side of the interface, and the same atoms of each slab alone, for up to three pairs of endings. The values are those of the pair with the highest work of separation less the cost of its two cuts, which is the potential's less what the bare slabs gain in DFT. Band edges are those of the unstrained bulk crystals in HSE06, plus any spin–orbit shift from r²SCAN in VASP, lined up by the atoms' potentials in each slab's middle, and followed to the interface along any field there.", "check_against_measurements": {"summary": "The valence offsets were compared with published measurements on 103 pairs, whatever face was measured, and the conduction offsets on 40, many of them derived from measured gaps. They were 0.91 and 0.93 eV off (root mean square). Half of the valence offsets were within 0.38 eV, but 19 missed by over 1 eV, and the worst by 3.9 eV. Sorted afterwards, those with a face that is said to be made neutral by a partly filled plane, or with a warning of a field, did no better than predicting no change, and those with a gap of over 6 eV were about 1.2 eV off. The work and the dipole are unchecked. About a fifth of the library was added after this comparison: most of its magnets, ordered alloys and semimetals, every crystal of over 24 atoms, and those with Pr, Nd or a noble gas.", "properties": {"valence offset": {"bar": "missed, with a mean error in a change of 0.92 eV, against a bar of 0.35 and 1.76 for predicting no change", "least_change_taken_as_resolved": "0.95 eV"}, "conduction offset": {"bar": "missed, with a mean error in a change of 0.70 eV, against a bar of 0.35 and 1.42 for predicting no change", "least_change_taken_as_resolved": "0.95 eV"}}}, "known_limit": "Our DFT code often warns that a k-mesh, which is shifted off Γ, lacks the crystal's symmetry. For 107 bulk crystals with that warning, the HSE06 gaps were within 0.1 eV of VASP's. Its effect on the slabs is untested.", "warnings": ["Nothing tests how far the two crystals would react in time, or whether this interface could be grown. Other faces, endings or oxygen contents can give very different values."], "substrate": {"formula": "Li2S", "space_group": "Fm-3m", "lattice_lengths_A": [5.66, 5.66, 5.66], "face": "(111)", "cells_in_the_ending": 1, "outer_planes_before_relaxing": "Li, S at 0.8 Å, Li at 1.6 Å", "on_the_relaxed_bare_face": "each element's outermost atom lies at a depth of 0.0 Å for Li and 0.7 Å for S", "hse06_gap_eV": 4.32, "r2scan_rvv10_gap_without_spin_orbit_coupling_eV": 3.8, "spin_orbit_coupling_included": false, "bare_ionisation_energy_eV": 5.19, "bare_electron_affinity_eV": 0.86}, "film": {"formula": "LaOCl", "space_group": "P4/nmm", "lattice_lengths_A": [4.099, 4.099, 6.889], "face": "(001)", "cells_in_the_ending": 1, "outer_planes_before_relaxing": "Cl, La at 1.3 Å, O₂ at 2.5 Å", "on_the_relaxed_bare_face": "each element's outermost atom lies at a depth of 0.0 Å for Cl, 1.4 Å for La and 2.6 Å for O", "note": "The lattice lengths are the unstrained crystal's, and the bare levels the strained film's.", "hse06_gap_eV": 5.6, "r2scan_rvv10_gap_without_spin_orbit_coupling_eV": 4.47, "spin_orbit_coupling_included": true, "bare_ionisation_energy_eV": 8.03, "bare_electron_affinity_eV": 2.43}, "fit": "5 cells of LaOCl(001) on 6 of Li₂S(111), with [100] along [10-1], in 83.2 Å² and 198 atoms; the film is strained by +1.5% and −2.4% in the plane and +0.8% along its normal", "values": {"valence_offset_eV": -2.88, "conduction_offset_eV": -1.6, "work_of_separation_J_per_m2": 0.23, "shortest_distance_across_A": 2.55, "interface_dipole_eV": -0.03, "alignment": "staggered (type II), with the lower conduction edge in LaOCl and the higher valence edge in Li₂S"}, "standard_errors": {}, "definitions": {"valence_offset_eV": "The film's valence edge less the substrate's.", "conduction_offset_eV": "The film's conduction edge less the substrate's.", "work_of_separation_J_per_m2": "The energy to part the interface into two relaxed slabs, with the film still strained.", "shortest_distance_across_A": "The shortest distance between an atom of the substrate and one of the film.", "interface_dipole_eV": "How far joining raises the film's levels against the substrate's, from where a common vacuum level puts them."}, "search": ["the learned potential PET-MAD, with D3's dispersion, relaxed 32 placings, and has a work of separation of 0.34 J/m² for this one", "Li₂S ends, before relaxing and in one cell of its face, in Li, S at 0.8 Å, Li at 1.6 Å", "LaOCl ends, before relaxing and in one cell of its face, in Cl, La at 1.3 Å, O₂ at 2.5 Å"], "other_endings": [], "bonding": "shortest distance across 2.55 Å (Cl–Li, the film's atom first); contacts within 1.17 times their covalent radii and 0.7 Å of both atoms' shortest: Cl–Li 2.4 per nm² at 2.55–2.68 Å", "structure": {"cell_A": [[4.002, 0.0, 0.0], [0.0, 20.795, 0.0], [0.0, 0.0, 53.76]], "symbols": "Li S Li Li S Li Li S Li Li S Li Li S Li Li S Li Li S Li Li S Li Li S Li Li S Li Li S Li Li S Li Li S Li Li S Li Li S Li Li S Li Li S Li Li S Li Li S Li Li S Li Li S Li Li S Li Li S Li Li S Li Li S Li Li S Li Li S Li Li S Li Li S Li Li S Li Li S Li Li S Li Li S Li Li S Li Li S Li Li S Li Cl La O O La Cl Cl La O O La Cl Cl La O O La Cl Cl La O O La Cl Cl La O O La Cl Cl La O O La Cl Cl La O O La Cl Cl La O O La Cl Cl La O O La Cl Cl La O O La Cl Cl La O O La Cl Cl La O O La Cl Cl La O O La Cl Cl La O O La Cl Cl La O O La Cl", "substrate_atoms": 108, "positions_from_the_learned_potential_A": [[0.0, 0.0, 7.22], [2.0, 1.16, 7.88], [0.0, 2.31, 8.72], [2.0, 1.15, 10.33], [0.0, 2.31, 11.16], [4.0, -0.0, 11.96], [0.0, 2.31, 13.6], [4.0, -0.0, 14.41], [2.0, 1.16, 15.23], [4.0, -0.0, 16.86], [2.0, 1.16, 17.68], [0.0, 2.31, 18.5], [2.0, 1.16, 20.13], [4.0, 2.32, 20.96], [0.01, 0.0, 21.84], [4.0, 2.36, 23.46], [0.06, 0.04, 24.32], [2.07, 1.26, 25.03], [2.0, 3.47, 7.22], [0.0, 4.62, 7.88], [2.0, 5.78, 8.72], [0.0, 4.62, 10.33], [2.0, 5.78, 11.16], [2.0, 3.47, 11.96], [2.0, 5.78, 13.6], [2.0, 3.47, 14.41], [4.0, 4.62, 15.23], [2.0, 3.47, 16.86], [0.0, 4.62, 17.68], [2.0, 5.78, 18.5], [0.0, 4.62, 20.13], [2.0, 5.77, 20.89], [1.99, 3.47, 21.8], [1.99, 5.8, 23.31], [1.95, 3.56, 24.28], [3.93, 4.77, 24.92], [0.0, 6.93, 7.22], [2.0, 8.09, 7.88], [0.0, 9.24, 8.72], [2.0, 8.09, 10.33], [0.0, 9.24, 11.16], [4.0, 6.93, 11.96], [0.0, 9.24, 13.6], [4.0, 6.93, 14.41], [2.0, 8.09, 15.23], [4.0, 6.93, 16.86], [2.0, 8.09, 17.68], [0.0, 9.24, 18.5], [2.0, 8.09, 20.13], [3.99, 9.24, 20.87], [4.0, 6.94, 21.68], [3.98, 9.27, 23.28], [0.01, 6.98, 24.06], [2.01, 8.1, 24.7], [2.0, 10.4, 7.22], [0.0, 11.55, 7.88], [2.0, 12.71, 8.72], [0.0, 11.55, 10.33], [2.0, 12.71, 11.16], [2.0, 10.4, 11.96], [2.0, 12.71, 13.6], [2.0, 10.4, 14.41], [4.0, 11.55, 15.23], [2.0, 10.4, 16.86], [4.0, 11.55, 17.68], [2.0, 12.71, 18.5], [4.0, 11.55, 20.13], [2.01, 12.71, 20.9], [1.99, 10.4, 21.69], [2.01, 12.68, 23.35], [1.96, 10.38, 24.08], [3.95, 11.45, 24.91], [0.0, 13.87, 7.22], [2.0, 15.02, 7.88], [0.0, 16.18, 8.72], [2.0, 15.02, 10.33], [0.0, 16.17, 11.16], [4.0, 13.86, 11.96], [0.0, 16.17, 13.6], [4.0, 13.86, 14.41], [2.0, 15.02, 15.23], [4.0, 13.86, 16.86], [2.0, 15.02, 17.68], [0.0, 16.17, 18.5], [2.0, 15.02, 20.13], [4.0, 16.18, 20.95], [0.01, 13.85, 21.75], [4.0, 16.13, 23.45], [0.04, 13.78, 24.17], [2.06, 14.9, 24.99], [2.0, 17.33, 7.22], [0.0, 18.49, 7.88], [2.0, 19.64, 8.72], [0.0, 18.48, 10.33], [2.0, 19.64, 11.16], [2.0, 17.33, 11.96], [2.0, 19.64, 13.6], [2.0, 17.33, 14.41], [4.0, 18.48, 15.23], [2.0, 17.33, 16.86], [4.0, 18.48, 17.68], [2.0, 19.64, 18.5], [4.0, 18.48, 20.13], [2.01, 19.64, 20.97], [1.99, 17.32, 21.83], [2.01, 19.65, 23.49], [1.96, 17.28, 24.31], [3.95, 18.48, 25.04], [1.18, 16.67, 46.54], [3.18, 14.59, 45.12], [3.19, 16.67, 43.91], [1.19, 14.59, 43.89], [1.18, 16.67, 42.68], [3.18, 14.59, 41.32], [1.18, 16.67, 39.51], [3.18, 14.59, 38.17], [3.18, 16.67, 36.96], [1.18, 14.59, 36.94], [1.18, 16.67, 35.72], [3.18, 14.59, 34.38], [1.18, 16.67, 32.57], [3.18, 14.62, 31.25], [3.18, 16.68, 30.01], [1.17, 14.6, 30.01], [1.18, 16.68, 28.78], [3.05, 14.62, 27.41], [1.18, 12.51, 46.54], [3.18, 10.43, 45.12], [3.19, 12.51, 43.91], [1.19, 10.43, 43.89], [1.18, 12.52, 42.68], [3.18, 10.43, 41.32], [1.18, 12.51, 39.51], [3.18, 10.43, 38.17], [3.18, 12.51, 36.96], [1.18, 10.43, 36.94], [1.18, 12.51, 35.72], [3.18, 10.43, 34.38], [1.18, 12.51, 32.57], [3.2, 10.44, 31.26], [3.19, 12.52, 30.04], [1.21, 10.43, 30.02], [1.19, 12.52, 28.83], [3.32, 10.51, 27.37], [1.18, 8.36, 46.54], [3.18, 6.27, 45.12], [3.19, 8.36, 43.91], [1.19, 6.28, 43.89], [1.18, 8.36, 42.68], [3.18, 6.27, 41.32], [1.18, 8.35, 39.51], [3.18, 6.27, 38.17], [3.18, 8.35, 36.96], [1.18, 6.27, 36.94], [1.18, 8.35, 35.72], [3.18, 6.27, 34.38], [1.18, 8.35, 32.57], [3.19, 6.25, 31.23], [3.2, 8.35, 30.02], [1.19, 6.27, 30.0], [1.18, 8.35, 28.83], [3.16, 6.22, 27.39], [1.18, 4.2, 46.54], [3.18, 2.11, 45.12], [3.19, 4.2, 43.91], [1.19, 2.12, 43.89], [1.18, 4.2, 42.68], [3.18, 2.12, 41.32], [1.18, 4.19, 39.51], [3.18, 2.12, 38.17], [3.18, 4.2, 36.96], [1.18, 2.12, 36.94], [1.18, 4.2, 35.72], [3.18, 2.12, 34.38], [1.18, 4.19, 32.57], [3.18, 2.11, 31.23], [3.19, 4.18, 30.0], [1.18, 2.11, 29.98], [1.19, 4.17, 28.77], [3.14, 2.05, 27.38], [1.18, 0.04, 46.54], [3.18, 18.75, 45.12], [3.19, 0.04, 43.91], [1.19, 18.75, 43.89], [1.18, 0.04, 42.68], [3.18, 18.75, 41.32], [1.18, 0.04, 39.51], [3.18, 18.75, 38.17], [3.18, 0.04, 36.96], [1.18, 18.75, 36.94], [1.18, 0.04, 35.72], [3.18, 18.75, 34.38], [1.18, 0.04, 32.57], [3.18, 18.76, 31.23], [3.18, 0.03, 30.01], [1.19, 18.75, 30.0], [1.17, 0.03, 28.78], [3.24, 18.75, 27.42]], "relaxed_positions_A": [[0.0, 0.0, 7.22], [2.0, 1.16, 7.88], [0.0, 2.31, 8.72], [2.0, 1.15, 10.33], [0.0, 2.31, 11.16], [4.0, 0.0, 11.96], [0.0, 2.31, 13.6], [4.0, 0.0, 14.41], [2.0, 1.16, 15.23], [4.0, 0.0, 16.86], [2.0, 1.16, 17.68], [0.0, 2.31, 18.5], [2.0, 1.16, 20.13], [4.0, 2.31, 20.98], [0.02, 0.0, 21.84], [4.01, 2.35, 23.45], [0.06, 0.04, 24.35], [2.08, 1.26, 25.02], [2.0, 3.47, 7.22], [0.0, 4.62, 7.88], [2.0, 5.78, 8.72], [0.0, 4.62, 10.33], [2.0, 5.78, 11.16], [2.0, 3.47, 11.96], [2.0, 5.78, 13.6], [2.0, 3.47, 14.41], [4.0, 4.62, 15.23], [2.0, 3.47, 16.86], [0.0, 4.62, 17.68], [2.0, 5.78, 18.5], [0.0, 4.62, 20.13], [2.0, 5.77, 20.92], [1.99, 3.47, 21.79], [2.0, 5.8, 23.33], [1.96, 3.56, 24.29], [3.94, 4.75, 24.9], [0.0, 6.93, 7.22], [2.0, 8.09, 7.88], [0.0, 9.24, 8.72], [2.0, 8.09, 10.33], [0.0, 9.24, 11.16], [4.0, 6.93, 11.96], [0.0, 9.24, 13.6], [4.0, 6.93, 14.41], [2.0, 8.09, 15.23], [4.0, 6.93, 16.86], [2.0, 8.09, 17.68], [0.0, 9.24, 18.5], [2.0, 8.09, 20.13], [4.0, 9.24, 20.9], [4.01, 6.94, 21.71], [3.99, 9.27, 23.3], [0.03, 6.99, 24.12], [2.03, 8.1, 24.71], [2.0, 10.4, 7.22], [0.0, 11.55, 7.88], [2.0, 12.71, 8.72], [0.0, 11.55, 10.33], [2.0, 12.71, 11.16], [2.0, 10.4, 11.96], [2.0, 12.71, 13.6], [2.0, 10.4, 14.41], [4.0, 11.55, 15.23], [2.0, 10.4, 16.86], [4.0, 11.55, 17.68], [2.0, 12.71, 18.5], [4.0, 11.55, 20.13], [2.01, 12.71, 20.93], [1.99, 10.4, 21.71], [2.02, 12.68, 23.36], [1.96, 10.37, 24.14], [3.95, 11.46, 24.91], [0.0, 13.87, 7.22], [2.0, 15.02, 7.88], [0.0, 16.18, 8.72], [2.0, 15.02, 10.33], [0.0, 16.17, 11.16], [4.0, 13.86, 11.96], [0.0, 16.17, 13.6], [4.0, 13.86, 14.41], [2.0, 15.02, 15.23], [4.0, 13.86, 16.86], [2.0, 15.02, 17.68], [0.0, 16.17, 18.5], [2.0, 15.02, 20.13], [4.0, 16.18, 20.98], [0.02, 13.85, 21.78], [4.01, 16.14, 23.46], [0.06, 13.78, 24.23], [2.08, 14.92, 25.0], [2.0, 17.33, 7.22], [0.0, 18.49, 7.88], [2.0, 19.64, 8.72], [0.0, 18.48, 10.33], [2.0, 19.64, 11.16], [2.0, 17.33, 11.96], [2.0, 19.64, 13.6], [2.0, 17.33, 14.41], [4.0, 18.48, 15.23], [2.0, 17.33, 16.86], [4.0, 18.48, 17.68], [2.0, 19.64, 18.5], [4.0, 18.48, 20.13], [2.01, 19.64, 20.99], [1.99, 17.32, 21.84], [2.02, 19.64, 23.49], [1.97, 17.28, 24.35], [3.96, 18.48, 25.07], [1.17, 16.67, 46.61], [3.17, 14.58, 45.19], [3.18, 16.67, 43.97], [1.17, 14.59, 43.96], [1.17, 16.67, 42.74], [3.17, 14.58, 41.39], [1.17, 16.66, 39.57], [3.17, 14.58, 38.23], [3.17, 16.66, 37.02], [1.17, 14.59, 37.0], [1.17, 16.66, 35.79], [3.17, 14.58, 34.45], [1.17, 16.66, 32.63], [3.16, 14.6, 31.3], [3.16, 16.67, 30.09], [1.15, 14.59, 30.07], [1.16, 16.68, 28.85], [3.04, 14.64, 27.49], [1.17, 12.51, 46.61], [3.17, 10.42, 45.19], [3.18, 12.51, 43.97], [1.17, 10.43, 43.96], [1.17, 12.51, 42.74], [3.17, 10.43, 41.39], [1.17, 12.51, 39.57], [3.17, 10.43, 38.23], [3.17, 12.51, 37.02], [1.17, 10.43, 37.0], [1.17, 12.51, 35.79], [3.17, 10.43, 34.45], [1.17, 12.51, 32.63], [3.18, 10.43, 31.3], [3.17, 12.51, 30.08], [1.19, 10.42, 30.07], [1.18, 12.52, 28.86], [3.29, 10.48, 27.47], [1.17, 8.35, 46.61], [3.17, 6.27, 45.19], [3.18, 8.35, 43.97], [1.17, 6.27, 43.96], [1.17, 8.35, 42.74], [3.17, 6.27, 41.39], [1.17, 8.35, 39.57], [3.17, 6.27, 38.23], [3.17, 8.35, 37.02], [1.17, 6.27, 37.0], [1.17, 8.35, 35.79], [3.17, 6.27, 34.45], [1.17, 8.35, 32.63], [3.17, 6.25, 31.29], [3.18, 8.35, 30.06], [1.17, 6.27, 30.07], [1.17, 8.34, 28.86], [3.14, 6.2, 27.49], [1.17, 4.19, 46.61], [3.17, 2.11, 45.19], [3.18, 4.19, 43.97], [1.17, 2.11, 43.96], [1.17, 4.19, 42.74], [3.17, 2.11, 41.39], [1.17, 4.19, 39.57], [3.17, 2.11, 38.23], [3.17, 4.19, 37.02], [1.17, 2.11, 37.0], [1.17, 4.19, 35.79], [3.17, 2.11, 34.45], [1.17, 4.19, 32.63], [3.17, 2.1, 31.3], [3.17, 4.18, 30.08], [1.16, 2.1, 30.06], [1.17, 4.17, 28.85], [3.13, 2.05, 27.48], [1.17, 0.03, 46.61], [3.17, 18.74, 45.19], [3.18, 0.03, 43.97], [1.17, 18.74, 43.96], [1.17, 0.03, 42.74], [3.17, 18.74, 41.39], [1.17, 0.03, 39.57], [3.17, 18.74, 38.23], [3.17, 0.03, 37.02], [1.17, 18.74, 37.0], [1.17, 0.03, 35.79], [3.17, 18.74, 34.45], [1.17, 0.03, 32.63], [3.17, 18.75, 31.3], [3.17, 0.02, 30.08], [1.17, 18.75, 30.07], [1.16, 0.02, 28.85], [3.23, 18.75, 27.49]], "largest_force_eV_per_A": 0.052}, "run_times": ["structure search with the learned potential PET-MAD and D3 (198 atoms): 225 s on 16 vCPUs (AMD EPYC).", "r²SCAN+rVV10 potentials and edges of a bulk crystal in our DFT code, 2 runs (3 to 6 atoms): 6 s each on 16 vCPUs (AMD EPYC).", "HSE06 band edges of a bulk crystal in our DFT code, 2 runs (3 to 6 atoms): 5 to 8 s each on 16 vCPUs (AMD EPYC).", "r²SCAN+rVV10 relaxation of a slab in our DFT code, 3 runs (90 to 198 atoms): 69 to 810 s each on 16 vCPUs (Intel Xeon).", "r²SCAN+rVV10 single point of a slab in our DFT code, 3 runs (90 to 198 atoms): 45 to 205 s each on 16 vCPUs (AMD EPYC)."]}